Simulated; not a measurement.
{"material": "a (111) superlattice of perovskite SrTiO₃ and LaScO₃, with 2 and 2 planes of cations in turn, stress-free", "wanted": "its energy against competing phases", "series": ["a (111) superlattice of perovskite SrTiO₃ and another oxide, with 2 and 2 planes of cations in turn, stress-free: that oxide changes", "a (111) superlattice of perovskite SrTiO₃ and LaScO₃, stress-free: the number of planes of each changes"], "method": "Plane-wave PAW DFT in VASP 6.6.1 (a patched build, r10), at 0 K and without spin, in a neutral periodic cell, Sr₄La₄Ti₄Sc₄O₂₄. It has a cutoff of 600 eV, mostly the GW potentials, a correction for Pulay stress, and 8 k-points, moved a quarter of a step off Γ. The learned potential PET-MAD searched for distortions from 34 shaken starts, and PBEsol relaxed its lowest 2 minima and went on from the lowest. Each functional relaxed the atoms and the lattice itself, and went on downhill wherever a vibration at Γ was unstable, alone or with a strain, whose stiffness was taken from the learned potential. So only distortions with this cell's period were tried. Each other phase has its own search and relaxations, in a cell and on a k-mesh of its own. HSE06's energies are for the r²SCAN+rVV10 structures, as PBEsol's on a fine k-mesh plus the hybrid's change from it on a coarse one.", "definitions": "A formula unit is that of the undoped host, SrTiO₃, with its share of any added or missing atoms. Energies have no zero-point or thermal part, and no surfaces. A cell's framework is the bonds of the cations on Ti's sites, up to 1.3 times each one's mean length. The cell counts as its phase while it keeps most of the ideal framework's bonds, gains few others, and keeps roughly its shape, so it may be tilted, distorted, or rebuilt around a dopant. Coordinations are Hoppe's effective ones. Other compounds of these elements, which weren't tried, may lie lower.", "known_errors": ["These energies have no check against measurements for such oxides.", "No superlattice has a check against measurements.", "In four cases, finer k-meshes moved these energies by up to 1.5 meV per formula unit (6% of that difference), and HSE06's by up to 4 meV (1% of that one).", "The learned potential slightly favours polar forms. Of the first 135 cells that were searched again from another seed, two ended lower, by 1 and 4 meV per formula unit. "], "a_formula_unit_could_split_into": {"perovskite SrTiO₃": 0.5, "perovskite LaScO₃": 0.5}, "its energy over the compounds into which it could split, in meV per formula unit": {"r²SCAN+rVV10": 38.6, "PBEsol": 33.6, "LDA": 34.6, "HSE06": 39.9, "methods_agree_on_the_sign": "yes"}, "each_phase_in_r²SCAN+rVV10": {"perovskite": {"space_group": "P1", "a_b_c_A": [3.973, 3.977, 3.966], "volume_per_formula_unit_A3": 62.66, "mean_bond_A_and_coordination": {"Sr": [2.687, 9.1], "La": [2.566, 7.7], "Ti": [1.96, 5.8], "Sc": [2.075, 6.0]}, "framework's_bonds": {"ideal": 48, "lost": 0, "new": 0}, "largest_shift_from_an_ideal_site_A": 0.54, "HSE06_gap_eV": 4.51}, "perovskite SrTiO₃": {"space_group": "Cc", "a_b_c_A": [3.899, 3.899, 3.894], "volume_per_formula_unit_A3": 59.2, "mean_bond_A_and_coordination": {"Sr": [2.743, 11.7], "Ti": [1.949, 5.9]}, "framework's_bonds": {"ideal": 24, "lost": 0, "new": 0}, "largest_shift_from_an_ideal_site_A": 0.13, "HSE06_gap_eV": 3.49}, "perovskite LaScO₃": {"space_group": "Pnma", "a_b_c_A": [4.045, 4.045, 4.036], "volume_per_formula_unit_A3": 66.01, "mean_bond_A_and_coordination": {"La": [2.518, 6.6], "Sc": [2.098, 6.0]}, "framework's_bonds": {"ideal": 24, "lost": 0, "new": 0}, "largest_shift_from_an_ideal_site_A": 0.58, "HSE06_gap_eV": 5.87}}, "run_times": ["a search with the learned potential PET-MAD, 3 runs (20 to 40 atoms): 70 to 157 s each on 16 vCPUs (AMD EPYC).", "PBEsol relaxation in VASP, 3 runs (40 atoms): 389 to 463 s each on 32 vCPUs (AMD EPYC, Intel Xeon).", "PBEsol forces on displaced atoms in VASP, 13 runs (40 atoms): 1,311 to 4,229 s each on 32 vCPUs (AMD EPYC, Intel Xeon).", "r²SCAN+rVV10 relaxation in VASP, 2 runs (40 atoms): 866 to 1,660 s each on 32 vCPUs (AMD EPYC).", "PBEsol permittivity and Born charges by perturbation theory in VASP, 2 runs (40 atoms): 1,474 to 2,080 s each on 32 vCPUs (AMD EPYC).", "r²SCAN+rVV10 forces on displaced atoms in VASP, 9 runs (40 atoms): 1,071 to 2,099 s each on 32 vCPUs (AMD EPYC, Intel Xeon).", "r²SCAN+rVV10 relaxation under constant forces in VASP, 2 runs (40 atoms): 1,646 to 2,163 s each on 32 vCPUs (AMD EPYC).", "r²SCAN+rVV10 levels on a fine mesh in VASP (40 atoms): 919 s on 32 vCPUs (AMD EPYC).", "PBEsol relaxation under constant forces in VASP, 2 runs (40 atoms): 424 to 546 s each on 32 vCPUs (AMD EPYC).", "PBEsol levels on a fine mesh in VASP, 2 runs (40 atoms): 915 to 935 s each on 32 vCPUs (AMD EPYC).", "LDA relaxation in VASP (40 atoms): 439 s on 32 vCPUs (AMD EPYC).", "LDA forces on displaced atoms in VASP, 3 runs (40 atoms): 551 to 2,032 s each on 32 vCPUs (AMD EPYC, Intel Xeon).", "LDA permittivity and Born charges by perturbation theory in VASP (40 atoms): 2,048 s on 32 vCPUs (AMD EPYC).", "LDA relaxation under constant forces in VASP, 2 runs (40 atoms): 259 to 484 s each on 32 vCPUs (AMD EPYC, Intel Xeon).", "LDA levels on a fine mesh in VASP (40 atoms): 526 s on 32 vCPUs (AMD EPYC).", "HSE06 single point in VASP, 3 runs (20 to 40 atoms): 371 to 1,058 s each on 32 vCPUs (AMD EPYC, Intel Xeon).", "dielectric-dependent hybrid single point in VASP (40 atoms): 971 s on 32 vCPUs (Intel Xeon).", "PBEsol relaxation in VASP, 4 runs (20 atoms): 125 to 726 s each on 16 vCPUs (AMD EPYC).", "PBEsol forces on displaced atoms in VASP, 4 runs (20 atoms): 819 to 1,289 s each on 16 vCPUs (AMD EPYC).", "r²SCAN+rVV10 relaxation in VASP, 3 runs (20 atoms): 293 to 1,237 s each on 16 vCPUs (AMD EPYC, Intel Xeon).", "PBEsol permittivity and Born charges by perturbation theory in VASP, 2 runs (20 atoms): 1,308 to 2,696 s each on 16 vCPUs (AMD EPYC).", "r²SCAN+rVV10 forces on displaced atoms in VASP, 5 runs (20 atoms): 593 to 1,093 s each on 16 vCPUs (AMD EPYC, Intel Xeon).", "LDA relaxation in VASP, 2 runs (20 atoms): 294 to 856 s each on 16 vCPUs (AMD EPYC).", "LDA forces on displaced atoms in VASP, 3 runs (20 atoms): 135 to 513 s each on 16 vCPUs (AMD EPYC).", "PBEsol levels on a fine mesh in VASP, 2 runs (20 atoms): 169 to 176 s each on 16 vCPUs (AMD EPYC)."]}